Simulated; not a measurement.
{"series": "W at the grain boundaries of Ru (hcp)", "what_changes": "the boundary", "about": "These values are gathered from the members' own records, and the series may have further members that aren't given here. A pair of members is compared in the methods that have both. The methods disagree on it if two put it in opposite orders, each by more than any stated margin, and it's otherwise too close to tell if one is within that margin. Signs are counted likewise. A percentage is null where the mean size is within the margin. Agreement between methods doesn't show that they're right.", "quantities": [{"quantity": "segregation energy, in eV: the guest's lowest form at the boundary less its lowest in the bulk, so negative where it's bound", "methods_and_checks": ["r²SCAN relaxations, from a learned potential's search, with the other methods as single points on those structures, scaled to their own lattices. They're at 0 K, with one guest in a small periodic cell. In our tests on 14 cases in metals, twice the area moved the lowest segregation energy by 0.04 eV on average (6% of the mean size, and at most 0.20 eV), and the change in the work of separation by 0.05 eV on average (5% of the mean size, and at most 0.39 eV). Harder searches on other potentials found a form over 0.05 eV lower, in the bulk or at the boundary, in none of 40 random cases, and on the faces in 1 of 40. This sort missed its lab check, of segregation energies in metals. Differences between guests' enthalpies in one metal were off by 0.43 eV, or 139% of their measured size. The median of three of our higher-energy boundaries stood for a polycrystal. Ours is the lowest site's energy at 0 K, while a measurement is made hot, and averages over many sites."], "members": [{"member": "Σ13 (31-40)[0001] symmetric tilt boundary", "r²SCAN": -0.34, "PBEsol": -0.33, "RPBE": -0.3}, {"member": "(10-11)[1-210] symmetric tilt boundary", "r²SCAN": -0.21, "PBEsol": -0.24, "RPBE": -0.19}, {"member": "(11-22)[1-100] symmetric tilt boundary", "r²SCAN": -0.16, "PBEsol": -0.18, "RPBE": -0.15}, {"member": "(10-13)[1-210] symmetric tilt boundary", "r²SCAN": -0.28, "PBEsol": -0.31, "RPBE": -0.25}, {"member": "(10-12)[1-210] symmetric tilt boundary", "r²SCAN": -0.2, "PBEsol": -0.25, "RPBE": -0.17}, {"member": "(11-21)[1-100] symmetric tilt boundary", "r²SCAN": -0.17, "PBEsol": -0.17, "RPBE": -0.15}, {"member": "(20-21)[1-210] symmetric tilt boundary", "r²SCAN": -0.2, "PBEsol": -0.24, "RPBE": -0.19}, {"member": "Σ7 (0001) twist boundary", "r²SCAN": -0.16, "PBEsol": -0.17, "RPBE": -0.15}, {"member": "Σ7 (21-30)[0001] symmetric tilt boundary", "r²SCAN": -0.34, "PBEsol": -0.36, "RPBE": -0.3}, {"member": "(11-23)[1-100] symmetric tilt boundary", "r²SCAN": -0.3, "PBEsol": -0.37, "RPBE": -0.27}, {"member": "(21-31) twin boundary", "r²SCAN": -0.24, "PBEsol": -0.27, "RPBE": -0.21}, {"member": "(11-24)[1-100] symmetric tilt boundary", "r²SCAN": -0.1, "PBEsol": -0.13, "RPBE": -0.08}], "agreement": {"margin": 0.05, "all methods": {"on_each_member's_sign": {"agree": 12, "disagree": 0}, "on_each_pair's_order": {"agree": 38, "disagree": 0, "too_close_to_tell": 28}}, "PBEsol against r²SCAN": {"on_each_member's_sign": {"agree": 12, "disagree": 0}, "on_each_pair's_order": {"agree": 38, "disagree": 0, "too_close_to_tell": 28}, "mean_difference": -0.0267, "mean_absolute_difference_as_percent_of_the_mean_size": 12.6, "mean_absolute_difference_in_changes_between_members_as_percent_of_their_mean_size": 27.4}, "RPBE against r²SCAN": {"on_each_member's_sign": {"agree": 12, "disagree": 0}, "on_each_pair's_order": {"agree": 41, "disagree": 0, "too_close_to_tell": 25}, "mean_difference": 0.0242, "mean_absolute_difference_as_percent_of_the_mean_size": 10.7, "mean_absolute_difference_in_changes_between_members_as_percent_of_their_mean_size": 14.0}}}, {"quantity": "change in the ideal work of separation, in eV for each guest, when the boundary is parted into two free faces, with the guest in its lowest form on or just under either face", "methods_and_checks": ["r²SCAN relaxations, from a learned potential's search, with the other methods as single points on those structures, scaled to their own lattices. They're at 0 K, with one guest in a small periodic cell. In our tests on 14 cases in metals, twice the area moved the lowest segregation energy by 0.04 eV on average (6% of the mean size, and at most 0.20 eV), and the change in the work of separation by 0.05 eV on average (5% of the mean size, and at most 0.39 eV). Harder searches on other potentials found a form over 0.05 eV lower, in the bulk or at the boundary, in none of 40 random cases, and on the faces in 1 of 40. This sort passed its lab check, of the sign of a guest's effect on cohesion in metals. Most of those measurements are loose, and the size of the change is unchecked."], "members": [{"member": "Σ13 (31-40)[0001] symmetric tilt boundary", "note": "In r²SCAN and RPBE, on the faces, the cell without the guest is magnetic, which may be an artefact.", "r²SCAN": 0.0, "PBEsol": -0.06, "RPBE": -0.06}, {"member": "(10-11)[1-210] symmetric tilt boundary", "r²SCAN": -0.09, "PBEsol": -0.05, "RPBE": -0.09}, {"member": "(11-22)[1-100] symmetric tilt boundary", "note": "In r²SCAN, on the faces, the cell without the guest is magnetic, which may be an artefact.", "r²SCAN": -0.14, "PBEsol": -0.11, "RPBE": -0.14}, {"member": "(10-13)[1-210] symmetric tilt boundary", "note": "In r²SCAN, on the faces, the cell without the guest is magnetic, which may be an artefact.", "r²SCAN": 0.02, "PBEsol": 0.05, "RPBE": 0.02}, {"member": "(10-12)[1-210] symmetric tilt boundary", "r²SCAN": -0.17, "PBEsol": -0.09, "RPBE": -0.16}, {"member": "(11-21)[1-100] symmetric tilt boundary", "note": "In r²SCAN, on the faces, the cell without the guest is magnetic, which may be an artefact.", "r²SCAN": -0.11, "PBEsol": -0.15, "RPBE": -0.13}, {"member": "(20-21)[1-210] symmetric tilt boundary", "note": "In r²SCAN, on the faces, the cell without the guest is magnetic, which may be an artefact.", "r²SCAN": -0.2, "PBEsol": -0.15, "RPBE": -0.19}, {"member": "Σ7 (0001) twist boundary", "r²SCAN": -0.25, "PBEsol": -0.2, "RPBE": -0.22}, {"member": "Σ7 (21-30)[0001] symmetric tilt boundary", "note": "In r²SCAN, PBEsol and RPBE, on the faces, the cell without the guest is magnetic, which may be an artefact.", "r²SCAN": 0.04, "PBEsol": -0.09, "RPBE": -0.04}, {"member": "(11-23)[1-100] symmetric tilt boundary", "note": "In r²SCAN, on the faces, the cell without the guest is magnetic, which may be an artefact.", "r²SCAN": 0.0, "PBEsol": 0.05, "RPBE": -0.02}, {"member": "(21-31) twin boundary", "note": "In r²SCAN, on the faces, the cell without the guest is magnetic, which may be an artefact.", "r²SCAN": -0.1, "PBEsol": -0.09, "RPBE": -0.14}, {"member": "(11-24)[1-100] symmetric tilt boundary", "note": "In r²SCAN, on the faces, the cell without the guest is magnetic, which may be an artefact.", "r²SCAN": -0.13, "PBEsol": -0.13, "RPBE": -0.16}], "agreement": {"margin": 0.05, "all methods": {"on_each_member's_sign": {"agree": 7, "disagree": 0, "too_close_to_tell": 5}, "on_each_pair's_order": {"agree": 29, "disagree": 1, "too_close_to_tell": 36}}, "PBEsol against r²SCAN": {"on_each_member's_sign": {"agree": 7, "disagree": 0, "too_close_to_tell": 5}, "on_each_pair's_order": {"agree": 30, "disagree": 1, "too_close_to_tell": 35}, "mean_difference": 0.00917, "mean_absolute_difference_as_percent_of_the_mean_size": 45.6, "mean_absolute_difference_in_changes_between_members_as_percent_of_their_mean_size": 59.4}, "RPBE against r²SCAN": {"on_each_member's_sign": {"agree": 8, "disagree": 0, "too_close_to_tell": 4}, "on_each_pair's_order": {"agree": 39, "disagree": 0, "too_close_to_tell": 27}, "mean_difference": -0.0167, "mean_absolute_difference_as_percent_of_the_mean_size": 24.0, "mean_absolute_difference_in_changes_between_members_as_percent_of_their_mean_size": 33.7}}}]}